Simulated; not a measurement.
{"formula": "YRh2Pt3", "space_group": "Cmmm", "property": "electric field gradients and quadrupole couplings", "method": {"name": "r²SCAN", "program": "dft", "known_error": "These runs use's own PAW data, which differ from the ground state's."}, "notes": ["The gradients are for atoms at rest. Vzz is the tensor's principal value of largest size. A site's number counts its element's sites in the structure's order.", "Spin–orbit coupling is left out, which can move the gradients at and beside Pt. In our tests it moved some heavy elements' by next to nothing, and Bi's in Bi₂Se₃ by over half."], "caution": "Some of these results are doubtful; see the notes after them.", "values": {"sites": {"Y": {"Vzz_1e21_V_per_m2": 9.53, "asymmetry": 0.11}, "Pt1": {"Vzz_1e21_V_per_m2": 13.0, "asymmetry": 0.66, "Vzz_axis": "along a"}, "Pt2": {"Vzz_1e21_V_per_m2": -9.12, "asymmetry": 0.08, "Vzz_axis": "along c"}, "Rh": {"Vzz_1e21_V_per_m2": 1.6, "asymmetry": 0.92}}}, "structure": {"cell": {"a": 5.206, "b": 9.169, "c": 4.38}, "sites": [["Y", "2a", 0, 0, 0], ["Pt", "2c", 0.5, 0, 0.5], ["Pt", "4i", 0, 0.3306, 0], ["Rh", "4f", 0.25, 0.25, 0.5]], "relaxed_in": "r²SCAN", "starting_structure": "a guess, made by putting other elements into a known structure and scaling its cell"}, "ground_state": {"method": "r²SCAN", "program": "dft", "energy_above_hull_meV_per_atom": 75, "magnetic_order": "none"}, "notes_on_the_results": {"notes": ["By Löwdin's projections in the DFT code, Pt1's d orbitals hold 8.90 electrons, and dxy + dx²−y² − (dxz + dyz)/2 − dz² is −0.20, with z along the axis of Vzz; Pt2's d orbitals hold 8.96 electrons, and dxy + dx²−y² − (dxz + dyz)/2 − dz² is +0.24, with z along the axis of Vzz. These counts move charge from anions to cations, so they compare only between sites with like neighbours, and to about 0.03 electron. A positive imbalance makes Vzz more positive, but uneven p orbitals, which aren't counted, often outweigh it.", "The gradient at Pt1 and Pt2 is what is left of large parts that cancel.", "At Y and Rh, a coarser mesh of k-points may change the gradient by up to a quarter, or by 0.04 × 10²¹ V/m² where it is small.", "We haven't compared a gradient at Pt1 and Pt2 with measurement, so the known error doesn't cover it.", "Where the asymmetry is near 1, Vzz's sign and axis say little."]}, "run_times": {"this_property": ["r²SCAN single point with electric field gradients (6 atoms, 4,096 k-points): 1.7 min on 4 vCPUs (Intel Xeon).", "r²SCAN single point with electric field gradients on a coarser k-mesh as a check (6 atoms, 1,728 k-points): 63 s on 4 vCPUs (Intel Xeon).", "r²SCAN single point (6 atoms, 864 k-points): 27 s on 4 vCPUs (AMD EPYC).", "Together these used 13 vCPU-minutes."]}}